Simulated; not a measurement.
{"series": "Adsorption of the compounds SiX4 on TiN(111), with a full layer of O in the places of the next N, beyond DFT", "what_changes": "the ligands", "about": "These values are gathered from the members' own records, and the series may have further members that aren't given here. A pair of members is compared in the methods that have both. The methods disagree on it if two put it in opposite orders, each by more than any stated margin, and it's otherwise too close to tell if one is within that margin. Signs are counted likewise. A percentage is null where the mean size is within the margin. Agreement between methods doesn't show that they're right.", "quantities": [{"quantity": "adsorption energy, in eV", "methods_and_checks": ["Plane-wave PAW DFT, with one adsorbate in a periodic slab's cell. A learned potential proposed the poses, r²SCAN+rVV10 relaxed the best, and the other functionals took its lowest structure, which they relaxed again on metals and left as it was elsewhere, so another form may be lower in them. Each value is for the lowest structure found in which the adsorbate stays whole, counted from the clean slab and the free adsorbate, and is negative for binding. A member that reacted in every start, or in effect in its lowest structure, is missing. Reactions weren't searched for and no barrier was calculated, so a member with no remark on a lower product may be only metastable too. Members can also differ in their cell, as each one's coverage shows, and unlike surfaces in their slab's thickness and in how fully they're ended. The methods beyond DFT are single points on r²SCAN+rVV10's structures. The RPA takes the whole slab and PBEsol's orbitals, and rSE adds renormalised single excitations. A CCSD(T)-corrected value is RPA+rSE's on the slab, or failing that r²SCAN+rVV10's, plus CCSD(T)'s difference from it on a capped cluster."], "members": [{"member": "SiH4", "note": "1.1 per nm²; no bond to the surface; in r²SCAN+rVV10 its class is unchecked against measurements; in RPA its class is unchecked against measurements", "RPA": -0.17, "r²SCAN+rVV10": -0.21, "rev-vdW-DF2": -0.19, "vdW-DF2": -0.21}, {"member": "SiCl4", "note": "1.1 per nm²; no bond to the surface; in r²SCAN+rVV10 its class is unchecked against measurements; in RPA its class is unchecked against measurements", "RPA": -0.37, "r²SCAN+rVV10": -0.43, "rev-vdW-DF2": -0.36, "vdW-DF2": -0.4}], "agreement": {"margin": 0.05, "all methods": {"on_each_member's_sign": {"agree": 2, "disagree": 0}, "on_each_pair's_order": {"agree": 1, "disagree": 0}}, "r²SCAN+rVV10 against RPA": {"on_each_member's_sign": {"agree": 2, "disagree": 0}, "on_each_pair's_order": {"agree": 1, "disagree": 0}, "mean_difference": -0.05, "mean_absolute_difference_as_percent_of_the_mean_size": 18.5, "mean_absolute_difference_in_changes_between_members_as_percent_of_their_mean_size": 10.0}, "rev-vdW-DF2 against RPA": {"on_each_member's_sign": {"agree": 2, "disagree": 0}, "on_each_pair's_order": {"agree": 1, "disagree": 0}, "mean_difference": -0.005, "mean_absolute_difference_as_percent_of_the_mean_size": 5.6, "mean_absolute_difference_in_changes_between_members_as_percent_of_their_mean_size": 15.0}, "vdW-DF2 against RPA": {"on_each_member's_sign": {"agree": 2, "disagree": 0}, "on_each_pair's_order": {"agree": 1, "disagree": 0}, "mean_difference": -0.035, "mean_absolute_difference_as_percent_of_the_mean_size": 13.0, "mean_absolute_difference_in_changes_between_members_as_percent_of_their_mean_size": 5.0}}}]}